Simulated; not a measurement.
{"material": "P6₃/mmc La(0001) on Pmn2₁ Cu₃PSe₄(010)", "family": "metals on semiconductors and insulators", "design": {"substrate": "Cu3PSe4", "film": "La", "fit": 1}, "method": "One abrupt interface between two stoichiometric slabs in vacuum, at 0 K, with the film strained to the substrate. Indices are on the axes of each space group's standard setting. Each crystal was relaxed beforehand in r²SCAN+rVV10 in VASP. The learned potential PET-MAD ranked its faces and endings, and with D3 chose the arrangement, and but for magnetic metals and some other magnets set the film's thinning and inner displacements and each slab's far face, which DFT holds as they are. r²SCAN+rVV10 in our DFT code (PAW, 480 eV, dipole correction) relaxed up to 6 Å on each side of the interface, and the same atoms of each slab alone, for up to three pairs of endings. The values are those of the pair with the highest work of separation less the cost of its two cuts, which is the potential's less what the bare slabs gain in DFT. Band edges are those of the unstrained bulk crystals in HSE06, plus any spin–orbit shift from r²SCAN in VASP, lined up by the atoms' potentials in each slab's middle, and followed to the interface along any field there.", "check_against_measurements": {"summary": "The barriers were compared with published measurements on 249 pairs, whatever face was measured and with a pair's two barriers related by its measured gap, and were 0.45 eV off for electrons and 0.53 for holes (root mean square), with the largest misses on wide gaps. Their differences between two substrates under one metal beat predicting none, though for electrons only narrowly without the gaps of over 5 eV, but those between two metals on one substrate didn't: they were 0.44 eV off against 0.38, though 70% of those measured at 0.2 eV or more had the right sign. The works were compared with those of 62 pairs, mostly from liquid drops on ceramics or glass and then raised by 28% (the median by which the solid metals' calculated surface energies exceed their liquids' measured surface tensions), and were 0.76 J/m² too high on average, most of all on nitrides, SiC and diamond, and their differences were worse than predicting none (1.04 against 0.54 J/m²). The dipole is unchecked. Where two metals' barriers were calculated to differ by 0.65 eV or more, the measured difference was typically a third of that, so a ranking of metals is the calculation's, and may not hold in real contacts. The 25 electron barriers that were calculated at 0.6 eV or less, with 1.5 eV or more for holes, were 0.5 eV too low on average. About a fifth of the library was added after this comparison: most of its magnets, ordered alloys and semimetals, every crystal of over 24 atoms, and those with Pr, Nd or a noble gas. Eleven electron barriers with those metals, seven of them Cr's, were then 0.77 eV off, or 0.43 without Cr on BN, which was 2.2 eV too low. Three more were stopped unfinished.", "properties": {"electron barrier": {"bar": "missed, with an error in a change of substrate of 0.63 eV, against a bar of 0.40 and 1.31 for predicting no change", "least_change_taken_as_resolved": "0.65 eV"}, "hole barrier": {"bar": "missed, with an error in a change of substrate of 0.80 eV, against a bar of 0.40 and 1.71 for predicting no change", "least_change_taken_as_resolved": "0.8 eV"}}, "failed": {"a barrier's change between two metals on one substrate": "an error of 0.44 eV, against a bar of 0.40 and 0.38 for predicting no change", "work of separation": "an error in a change of 1.04 J/m², against a bar of 0.45 and 0.54 for predicting no change"}}, "known_limit": "Against measurements of liquid metals on crystals with a gap, this method's works of separation did worse than predicting no change. They are those of ideal, clean faces, and can be many times the measured ones, above all on diamond, SiC and nitrides.", "warnings": ["Nothing tests how far the two crystals would react in time, or whether this interface could be grown. Other faces, endings or oxygen contents can give very different values."], "caution": "Some of these results are doubtful; see the notes after them.", "substrate": {"formula": "Cu3PSe4", "space_group": "Pmn2_1", "lattice_lengths_A": [7.638, 6.639, 6.357], "face": "(010)", "cells_in_the_ending": 1, "outer_planes_before_relaxing": "Cu₂Se₂, CuPSe₂ at 1.2 Å", "on_the_relaxed_bare_face": "each element's outermost atom lies at a depth of 0.0 Å for Se, 0.9 Å for Cu and 1.1 Å for P", "hse06_gap_eV": 1.07, "r2scan_rvv10_gap_without_spin_orbit_coupling_eV": 0.37, "spin_orbit_coupling_included": true, "bare_ionisation_energy_eV": 5.28, "bare_electron_affinity_eV": 4.21}, "film": {"formula": "La", "space_group": "P6_3/mmc", "lattice_lengths_A": [3.75, 3.75, 11.956], "face": "(0001)", "cells_in_the_ending": 1, "outer_planes_before_relaxing": "La, La at 3.0 Å", "note": "The lattice lengths are the unstrained crystal's, and the bare levels the strained film's.", "bare_work_function_eV": 3.37}, "fit": "4 cells of La(0001) on 1 of Cu₃PSe₄(010), with [1-100] along [001], in 48.6 Å² and 80 atoms; the film is strained by +1.8% and −2.1% in the plane and +0.1% along its normal", "values": {"electron_barrier_eV": 0.38, "hole_barrier_eV": 0.7, "work_of_separation_J_per_m2": 6.0, "shortest_distance_across_A": 2.92, "interface_dipole_eV": -1.22}, "standard_errors": {}, "definitions": {"electron_barrier_eV": "The substrate's conduction edge less the Fermi level.", "hole_barrier_eV": "The Fermi level less the substrate's valence edge.", "work_of_separation_J_per_m2": "The energy to part the interface into two relaxed slabs, with the film still strained.", "shortest_distance_across_A": "The shortest distance between an atom of the substrate and one of the film.", "interface_dipole_eV": "How far joining raises the film's levels against the substrate's, from where a common vacuum level puts them."}, "search": ["the learned potential PET-MAD, with D3's dispersion, relaxed 32 placings, and has a work of separation of 2.91 J/m² for this one", "Cu₃PSe₄ ends, before relaxing and in one cell of its face, in Cu₂Se₂, CuPSe₂ at 1.2 Å", "La ends, before relaxing and in one cell of its face, in La, La at 3.0 Å"], "other_endings": [], "bonding": "shortest distance across 2.92 Å (La–Se, the film's atom first); contacts within 1.17 times their covalent radii and 0.7 Å of both atoms' shortest: La–Se 43.3 per nm² at 2.92–3.51 Å, La–P 6.2 per nm² at 3.02–3.38 Å, La–Cu 20.6 per nm² at 3.06–3.56 Å", "structure": {"cell_A": [[6.357, 0.0, 0.0], [0.0, 7.638, 0.0], [0.0, 0.0, 50.4]], "symbols": "Se Se Cu Cu Se P Cu Se Se Cu P Se Cu Cu Se Se Se Se Cu Cu Se P Cu Se Se Cu P Se Cu Cu Se Se Se Se Cu Cu Se P Cu Se Se Cu P Se Cu Cu Se Se Se Se Cu Cu Se P Cu Se Se Cu P Se Cu Cu Se Se La La La La La La La La La La La La La La La La", "substrate_atoms": 64, "positions_from_the_learned_potential_A": [[5.7, 2.01, 7.4], [5.69, 5.64, 7.41], [3.59, 1.85, 8.33], [3.58, 5.79, 8.33], [2.31, 3.82, 8.3], [0.05, 3.83, 8.54], [6.12, 0.01, 8.7], [2.3, 7.64, 8.9], [5.61, 3.82, 10.68], [3.2, 3.82, 10.56], [3.19, 0.0, 10.96], [5.46, 7.64, 10.99], [0.09, 1.96, 11.89], [0.09, 5.67, 11.89], [2.46, 1.86, 11.98], [2.46, 5.78, 11.98], [5.63, 1.96, 14.14], [5.63, 5.68, 14.14], [3.27, 1.87, 14.24], [3.27, 5.76, 14.24], [2.29, 3.82, 15.18], [0.02, 3.82, 15.23], [0.0, 0.0, 15.36], [2.4, 0.0, 15.42], [5.58, 3.82, 17.33], [3.18, 3.82, 17.39], [3.2, 0.0, 17.53], [5.47, 0.0, 17.57], [0.09, 1.94, 18.52], [0.09, 5.69, 18.52], [2.46, 1.86, 18.62], [2.46, 5.78, 18.62], [5.63, 1.96, 20.78], [5.63, 5.68, 20.78], [3.27, 1.87, 20.87], [3.27, 5.76, 20.87], [2.29, 3.82, 21.82], [0.02, 3.82, 21.87], [0.0, 0.0, 22.0], [2.4, 0.0, 22.06], [5.58, 3.82, 23.97], [3.18, 3.82, 24.03], [3.2, 0.0, 24.17], [5.47, 0.0, 24.21], [0.09, 1.94, 25.16], [0.09, 5.69, 25.16], [2.46, 1.86, 25.26], [2.46, 5.78, 25.26], [5.59, 2.08, 27.37], [5.59, 5.65, 27.37], [3.23, 1.78, 27.57], [3.26, 5.62, 27.5], [2.19, 3.81, 28.59], [6.27, 3.88, 28.67], [6.22, 0.06, 28.42], [2.17, 7.43, 28.55], [4.32, 3.42, 32.36], [2.31, 2.91, 30.95], [3.32, 1.19, 29.83], [5.08, 7.58, 30.55], [5.54, 1.25, 32.47], [6.06, 4.04, 30.85], [1.64, 1.34, 32.76], [0.88, 5.68, 32.17], [0.94, 5.56, 43.0], [3.0, 5.57, 40.23], [2.71, 7.43, 37.07], [3.69, 6.27, 32.77], [0.94, 1.74, 43.0], [3.0, 1.75, 40.23], [2.43, 3.98, 37.29], [3.65, 1.86, 34.98], [4.12, 7.47, 43.0], [6.18, 7.48, 40.23], [5.92, 1.98, 37.44], [0.34, 7.37, 34.84], [4.12, 3.65, 43.0], [6.18, 3.66, 40.23], [5.43, 5.66, 37.06], [0.41, 3.61, 34.1]], "relaxed_positions_A": [[5.7, 2.01, 7.4], [5.69, 5.64, 7.41], [3.59, 1.85, 8.33], [3.58, 5.79, 8.33], [2.31, 3.82, 8.3], [0.05, 3.83, 8.54], [6.12, 0.01, 8.7], [2.3, 7.64, 8.9], [5.61, 3.82, 10.68], [3.2, 3.82, 10.56], [3.19, 0.0, 10.96], [5.46, 7.64, 10.99], [0.09, 1.96, 11.89], [0.09, 5.67, 11.89], [2.46, 1.86, 11.98], [2.46, 5.78, 11.98], [5.63, 1.96, 14.14], [5.63, 5.68, 14.14], [3.27, 1.87, 14.24], [3.27, 5.76, 14.24], [2.29, 3.82, 15.18], [0.02, 3.82, 15.23], [0.0, 0.0, 15.36], [2.4, 0.0, 15.42], [5.58, 3.82, 17.33], [3.18, 3.82, 17.39], [3.2, 0.0, 17.53], [5.47, 0.0, 17.57], [0.09, 1.94, 18.52], [0.09, 5.69, 18.52], [2.46, 1.86, 18.62], [2.46, 5.78, 18.62], [5.63, 1.96, 20.78], [5.63, 5.68, 20.78], [3.27, 1.87, 20.87], [3.27, 5.76, 20.87], [2.29, 3.82, 21.82], [0.02, 3.82, 21.87], [0.0, 0.0, 22.0], [2.4, 0.0, 22.06], [5.58, 3.82, 23.97], [3.18, 3.82, 24.03], [3.2, 0.0, 24.17], [5.47, 0.0, 24.21], [0.09, 1.94, 25.16], [0.09, 5.69, 25.16], [2.46, 1.86, 25.26], [2.46, 5.78, 25.26], [5.69, 2.03, 27.53], [5.61, 5.71, 27.34], [3.34, 1.84, 27.49], [3.24, 5.81, 27.5], [2.3, 3.8, 28.39], [6.4, 3.98, 28.63], [6.5, -0.04, 28.47], [2.51, 7.65, 28.81], [4.1, 4.54, 35.26], [3.58, 3.46, 33.26], [4.24, 2.88, 31.23], [5.62, 6.88, 30.86], [4.43, 1.09, 32.56], [5.87, 4.41, 30.79], [2.26, 0.11, 33.31], [1.15, 4.06, 32.73], [1.77, 4.57, 43.11], [3.83, 4.57, 40.34], [2.78, 7.09, 36.38], [2.88, 5.55, 30.85], [1.77, 0.75, 43.11], [3.83, 0.75, 40.34], [2.7, 2.97, 37.36], [6.25, 2.3, 34.7], [4.95, 6.48, 43.11], [7.01, 6.48, 40.34], [5.91, 0.89, 37.58], [-0.41, 6.32, 33.73], [4.95, 2.66, 43.11], [7.01, 2.66, 40.34], [6.01, 5.01, 37.51], [1.3, 1.74, 30.83]], "largest_force_eV_per_A": 0.075}, "notes_on_the_results": {"warnings": ["The joined cell has rearranged, moving an atom of Se in Cu₃PSe₄ by 4.9 Å and an atom of La in La by 3.7 Å, and another search could end elsewhere.", "The crystals have begun to react or mix, and the values include that. These atoms have lost at least half of their shortest bonds to their own crystal, and are bonded to the other: 1 Se of Cu₃PSe₄ (from Cu to La), 1 Cu of Cu₃PSe₄ (from Se to La), 1 P of Cu₃PSe₄ (from Se to La) and 1 Se of Cu₃PSe₄ (from P to La).", "In the joined cell, through much of the slab of La, some distances between neighbours have changed by about 0.7 Å beyond any strain, so it may no longer have the structure that is named."]}, "run_times": ["structure search with the learned potential PET-MAD and D3 (80 atoms): 199 s on 16 vCPUs (AMD EPYC).", "r²SCAN+rVV10 potentials and edges of a bulk crystal in our DFT code (16 atoms): 9 s on 16 vCPUs (AMD EPYC).", "HSE06 band edges of a bulk crystal in our DFT code (16 atoms): 11 s on 16 vCPUs (AMD EPYC).", "r²SCAN+rVV10 relaxation of a slab in our DFT code, 4 runs (64 to 80 atoms): 155 to 1,859 s each on 16 vCPUs (Intel Xeon).", "r²SCAN+rVV10 single point of a slab in our DFT code, 2 runs (64 to 80 atoms): 139 to 347 s each on 16 vCPUs (Intel Xeon).", "r²SCAN+rVV10 relaxation of a slab in our DFT code (16 atoms): 413 s on 16 vCPUs (Intel Xeon).", "r²SCAN+rVV10 single point of a slab in our DFT code (16 atoms): 52 s on 16 vCPUs (Intel Xeon)."]}